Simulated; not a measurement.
{"property": "nucleation of a metal on a surface: a small cluster, flat against heaped", "metal": "Sb", "atoms": 3, "substrate": "bare α-Al₂O₃(0001)", "series": ["Sb clusters on bare α-Al₂O₃(0001), by the number of atoms", "Clusters of 3 atoms on bare α-Al₂O₃(0001), by the metal", "Clusters of 3 Sb atoms, by the substrate"], "slab": "The slab was cut from the bulk crystal, with 4 Al–O₃–Al layers, of which the lowest is held. Its back is bare and relaxed. Its cell has 140 atoms.", "method": "Plane-wave PAW DFT, with a dipole correction, a 2×2 k-mesh and 0.03 eV of Gaussian smearing, from which the energies are extrapolated to none. r²SCAN+rVV10 (cutoff 570 eV) chose the structures. PBEsol (510 eV) and rev-vdW-DF2 (510 eV) relaxed those again wherever they give a value, with no wider search. All are on r²SCAN+rVV10's lattice. In the DFT code each final energy had a search for lower electronic states with collinear spins, which doesn't try every magnetic order. There is no spin–orbit, zero-point or thermal term, and no vibrations were calculated. The free atom is in each method's lowest state, which needn't be the real atom's.", "search": "The learned potentials PET-MAD-S v1.6.0 and PET-OMat-S v1.0.0 (with D3) and a third one relaxed 390 random, grown and altered starts, and any that split or came within 4.3 Å of its periodic image was dropped. r²SCAN+rVV10 at 450 eV on a 1×1 k-mesh shifted off Γ began to relax 14 of their low structures, and went on with 8, of which 3 had the full settings. A potential also chose some of the relaxations' steps, but every structure here ends on DFT's own forces (at most 0.06 eV/Å, or 0.08 in the other relaxed methods).", "definitions": "A cluster is heaped if an atom sits on top of others, or stands over 1.2 Å above one and clearly further from the slab, so an upright one counts. Any other is called flat, and can be tilted, puckered or even three-dimensional. Either may be a saddle. One under which a bond of the slab has parted counts apart, as reacted. Reactions, alloying and defects weren't searched for. But for their difference, the energies are of the lower of flat and heaped, and a positive binding is a gain.", "known_errors": "This method missed our own marks against measurements. In r²SCAN+rVV10, dimers' binding on metals had a median error of 47% (0.09 eV; always guessing the measured median gives 34%), too strong in 6 of 14, with the right sign in 10 of 11 changes over 0.1 eV. Lone atoms' binding, nearly all on metals, had a median error of 26% (0.53 eV; always guessing the measured median gives 15%), too strong in 21 of 26, with the right sign in 48 of 62 changes over 0.1 eV. Whether the flat cluster of six is the lower gave the observed wetting in 50 of 59 pairs, and wrongly said 'wets' in 9 and 'does not wet' in 0, while guessing that metals alone are wetted gets 50. No nitride, silica or passivated face was among these. A search of twice the effort from another seed, on 25 random pairs of this sort, ended over 0.1 eV lower for 8 of 129 structures and as much higher for 1 (by at most 1.2 eV, or 11% of that one's binding against free atoms). It found 6 forms that the first hadn't, and missed 3. With a denser mesh (and a metal one layer thicker) or a wider sheet, the binding per atom of 12 clusters of four against free atoms moved by at most 0.09 eV (2%). Heaped less flat moved by at most 0.11 eV (10% of its mean size), but for one case whose new search missed the lowest heap, by 2.0 eV.", "note": "Its flat form's atoms differ in height by 1.0 Å, so that form isn't a level layer.", "energies_eV": {"heaped less flat, for the whole cluster (positive if flat is lower)": {"r²SCAN+rVV10": 1.44, "PBEsol": 1.33, "rev-vdW-DF2": 1.29}, "binding per atom, against lone adatoms": {"r²SCAN+rVV10": 1.28, "PBEsol": 1.42, "rev-vdW-DF2": 1.26}, "binding of the last atom, against a lone adatom": {"r²SCAN+rVV10": 1.82, "PBEsol": 1.88, "rev-vdW-DF2": 1.66}, "binding per atom, against free atoms": {"r²SCAN+rVV10": 2.38, "PBEsol": 2.58, "rev-vdW-DF2": 2.49}}, "agreement_on_the_sign": {"heaped less flat, for the whole cluster (positive if flat is lower)": "all 3 methods agree", "binding per atom, against lone adatoms": "all 3 methods agree"}, "structures_in_r²SCAN+rVV10": {"surface_cell_ang": [[12.58, 0.0], [-6.29, 10.89]], "flat": {"shape": "planar", "raised_atoms": 0, "distances_between_neighbours_ang": [2.77, 2.82, 2.82], "each_atom's_nearest_in_the_slab_ang": ["Al 2.75", "O 2.15", "Al 2.95, O 3.19"], "heights_over_the_clean_slab's_highest_atom_but_H_ang": [3.07, 2.08, 2.81], "largest_move_of_a_slab_atom_but_H_ang": 0.76, "bader_charge_e": 0.02, "atoms'_Hirshfeld_moments_muB": [0.1, 0.0, 0.6], "moment_of_the_cell_muB": 1.0, "highest_filled_and_lowest_empty_level_on_the_mesh_from_the_vacuum_eV": [-5.21, -4.1], "binding_within_the_cluster_lifted_off_and_frozen_eV": 5.1, "binding_of_that_frozen_cluster_to_the_slab_eV": 2.05, "distance_to_its_periodic_image_ang": 10.1, "atoms_from_its_middle_ang": ["Sb -0.57 -1.45 0.41", "Sb 1.53 0.16 -0.57", "Sb -0.96 1.29 0.16"], "nearest_slab_atoms_ang": ["O 1.41 0.02 -2.71", "Al -0.94 -2.04 -2.24", "Al -1.82 2.57 -2.35", "O -0.28 2.01 -2.87", "Al 2.71 1.08 -3.40"]}, "heaped": {"shape": "planar", "raised_atoms": 1, "distances_between_neighbours_ang": [2.64, 2.74], "each_atom's_nearest_in_the_slab_ang": ["Al 2.74", "Al 3.96", "O 2.18"], "heights_over_the_clean_slab's_highest_atom_but_H_ang": [3.08, 3.61, 1.99], "largest_move_of_a_slab_atom_but_H_ang": 0.38, "bader_charge_e": 0.0, "atoms'_Hirshfeld_moments_muB": [0.7, 0.0, 0.2], "moment_of_the_cell_muB": 1.0, "highest_filled_and_lowest_empty_level_on_the_mesh_from_the_vacuum_eV": [-5.39, -4.39], "binding_within_the_cluster_lifted_off_and_frozen_eV": 3.92, "binding_of_that_frozen_cluster_to_the_slab_eV": 1.78, "distance_to_its_periodic_image_ang": 8.1, "atoms_from_its_middle_ang": ["Sb 0.99 -2.14 0.18", "Sb 0.35 0.36 0.72", "Sb -1.34 1.78 -0.90"], "nearest_slab_atoms_ang": ["O -0.72 1.48 -2.97", "Al 0.64 2.58 -2.56", "Al 1.46 -2.11 -2.51", "O -2.35 3.48 -3.03", "O -3.27 1.09 -3.05"]}}, "lone_adatom": {"binding_against_the_free_atom_eV": {"r²SCAN+rVV10": 1.1, "PBEsol": 1.17, "rev-vdW-DF2": 1.23}, "in_r²SCAN+rVV10": {"each_atom's_nearest_in_the_slab_ang": ["O 2.16"], "heights_over_the_clean_slab's_highest_atom_but_H_ang": [2.01], "largest_move_of_a_slab_atom_but_H_ang": 0.42, "bader_charge_e": 0.0, "atoms'_Hirshfeld_moments_muB": [0.9], "moment_of_the_cell_muB": 1.0, "highest_filled_and_lowest_empty_level_on_the_mesh_from_the_vacuum_eV": [-5.03, -3.16]}}, "free_atom's_unpaired_electrons": {"r²SCAN+rVV10": 3.0, "PBEsol": 3.0, "rev-vdW-DF2": 3.0, "HSE06+D3(BJ)": 3.0}, "clean_slab_in_r²SCAN+rVV10": {"band_edges_from_the_vacuum_on_a_3x3_mesh_through_Gamma_eV": [-6.64, -1.28]}, "other_runs": "Those of the lone adatom, the clean slab and the other references are in this pair's record of two atoms, and each smaller cluster's in its own.", "run_times": ["relaxations with a learned potential, and not DFT, 4 runs (143 atoms): 1 to 15 s each on one shared H100.", "search for a cluster's structures on the learned potential PET-MAD-S v1.6.0 (143 atoms): 1,315 s on 8 vCPUs (AMD EPYC).", "search for a cluster's structures on the learned potential PET-OMat-S v1.0.0 (143 atoms): 1,034 s on 8 vCPUs (AMD EPYC).", "r²SCAN+rVV10 points of a first look at a cluster, in the DFT code, 6 runs (143 atoms): 83 to 226 s each on 8 vCPUs (AMD EPYC, AMD EPYC 9755, Intel Xeon).", "r²SCAN+rVV10 points of a first look at a cluster (first steps chosen on PET-MAD-S v1.6.0, corrected to them), in the DFT code, 5 runs (143 atoms): 101 to 560 s each on 8 vCPUs (AMD EPYC, AMD EPYC 9755, Intel Xeon).", "r²SCAN+rVV10 points of a first look at a cluster (first steps chosen on PET-OMat-S v1.0.0, corrected to them), in the DFT code, 3 runs (143 atoms): 119 to 226 s each on 8 vCPUs (AMD EPYC, AMD EPYC 9755, Intel Xeon).", "r²SCAN+rVV10 points that relax a cluster, in the DFT code, 2 runs (143 atoms): 74 to 75 s each on 8 vCPUs (Intel Xeon).", "r²SCAN+rVV10 points that relax a cluster (first steps chosen on PET-MAD-S v1.6.0, corrected to them), in the DFT code, 4 runs (143 atoms): 199 to 676 s each on 8 vCPUs (AMD EPYC 9755, Intel Xeon).", "r²SCAN+rVV10 points that relax a cluster (first steps chosen on PET-OMat-S v1.0.0, corrected to them), in the DFT code, 2 runs (143 atoms): 425 to 957 s each on 8 vCPUs (AMD EPYC 9755, Intel Xeon).", "r²SCAN+rVV10 points that relax a cluster, with the search for lower states, in the DFT code (143 atoms): 334 s on 16 vCPUs (Intel Xeon).", "r²SCAN+rVV10 points that relax a cluster, with the search for lower states (first steps chosen on PET-MAD-S v1.6.0, corrected to them), in the DFT code (143 atoms): 635 s on 16 vCPUs (AMD EPYC).", "r²SCAN+rVV10 points that relax a cluster, with the search for lower states (first steps chosen on PET-OMat-S v1.0.0, corrected to them), in the DFT code (143 atoms): 756 s on 16 vCPUs (Intel Xeon).", "PBEsol points that relax a cluster, with the search for lower states, in the DFT code (143 atoms): 382 s on 16 vCPUs (Intel Xeon 6975P-C).", "rev-vdW-DF2 points that relax a cluster, with the search for lower states, in the DFT code (143 atoms): 329 s on 16 vCPUs (Intel Xeon 6975P-C).", "r²SCAN+rVV10 single points of a cluster lifted off its slab, with the search for lower states, in the DFT code, 2 runs (3 atoms): 93 to 256 s each on 8 vCPUs (AMD EPYC 9755, Intel Xeon).", "PBEsol points that relax a cluster, with the search for lower states (first steps chosen on PET-OMat-S v1.0.0, corrected to them), in the DFT code (143 atoms): 344 s on 16 vCPUs (Intel Xeon).", "rev-vdW-DF2 points that relax a cluster, with the search for lower states (first steps chosen on PET-OMat-S v1.0.0, corrected to them), in the DFT code (143 atoms): 202 s on 16 vCPUs (AMD EPYC)."]}